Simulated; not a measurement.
{"property": "structure and energy of a dislocation's core", "host": "ZnSe", "host_structure": "zinc-blende", "dislocation": "30° Shockley partial", "burgers_vector": "1/6⟨112⟩, 2.31 Å long", "line": "⟨110⟩", "glide_plane": "{111}", "form": "Zn core: glide set, unreconstructed; Se core: a bonding that the learned potential proposed", "series": "The 30° Shockley partial by host and by form, and the dislocations of ZnSe.", "cell": "A periodic cell of 288 atoms, 8.0 Å long along the line, has two straight dislocations of opposite sign, joined by a ribbon of intrinsic stacking fault. Each lies 19 Å from the nearest other, and the cell was strained to cancel its mean stress, except along the line. The two cores are chemically unlike, and can carry opposite charges, which shifts each one's electrostatic potential.", "method": "Plane-wave PAW DFT, at 0 K, with no vibrations or spin–orbit coupling. Every run has a cutoff of 330 eV (the middle of its fade, and below the program's default for many elements), with the DFT code's larger frozen core for Se, and Gaussian smearing of 0.01 eV. r²SCAN relaxed the structures, at its own lattice. The values in HSE06 and a dielectric-dependent r²SCAN hybrid (15.6% exact exchange, which is 1/ε∞ in r²SCAN) are single points on those. Each supercell's energy follows the DFT code's search for lower electronic states, magnetic ones included. Forces are under 0.005 eV/Å on a 1×1×2 k-mesh that is shifted by a quarter step. The final energies and bands are on Γ-centred meshes, of 1×1×6 in r²SCAN, and 1×1×4 in HSE06 and the dielectric-dependent r²SCAN hybrid.", "search": "Classical potentials, fitted to other crystals of this sort or to this one, relaxed 693 starts from elasticity, some after heating. DFT relaxed 3 of their low or well-known forms. The learned potential PET-MAD then relaxed 320 random leaps from the lowest, and DFT relaxed 2 of its other forms. Only neutral, stoichiometric cells of this period were tried.", "definition": "Energies are for each Å of one dislocation, as the mean of the two. The excess is over the same atoms in the perfect crystal, and depends on this cell. The core's energy is that less the array's anisotropic elastic energy and the fault's, such that a lone dipole of width d along x has 2 E_core + 2 K ln(d/b) + γd. So it depends on the choice of b as the core's radius. The excess volume is the cell's over the crystal's for the same atoms, at the crystal's length along the line. Forms are compared by the core's energy, with r²SCAN's elastic and fault energies in every method.", "known_errors": "This kind of calculation missed its check against measurements. Only 4 of 11 HSE06 level depths were within a factor of 1.5 (median error 61%), and those of partials in CdTe, ZnSe and GaN, which charge each other in these cells, were 680–850% too deep. r²SCAN matched 9 of 11 imaged forms, no better than guessing, missing AlN's edge and GaN's mixed core. Two spacings in CdTe were 1% and 11% too wide. Energies and bond lengths are unchecked. For the lowest forms of 12 partials and Lomer dislocations, a cell with 1.8 times the atoms changed the core's energy by 0.005 eV/Å (2%) on average, and the array's HSE06 gap by 0.05 eV (5%). Split and metallic cores can change several times as much. In 19 random cases, twice as many leaps from another seed found a lower form twice, by up to 0.015 eV/Å (4%), and once missed the first search's, by 0.07 eV/Å (12%). In 58 tests of r²SCAN, PBEsol and RPBE on small cells, these settings gave forces within 0.5% of those at 600 eV with the default cores.", "excess_energy_eV_per_ang": {"r²SCAN": 0.31, "HSE06": 0.299, "dielectric-dependent r²SCAN hybrid": 0.318}, "in_r²SCAN": {"core_energy_eV_per_ang": 0.147, "elastic_energy_eV_per_ang": 0.15, "prefactor_K_eV_per_ang": 0.084, "fault_energy_mJ_per_m2": 19, "excess_volume_ang3_per_ang": 1.6, "crystal": {"lattice_ang": {"a": 5.667}, "stiffness_GPa": {"C11": 90, "C12": 53, "C44": 41}}}, "forms": {"energy_over_r²SCAN's_lowest_form_eV_per_ang": {"Zn core: glide set, unreconstructed; Se core: a bonding that the learned potential proposed": {"r²SCAN": 0.0, "HSE06": 0.0, "dielectric-dependent r²SCAN hybrid": 0.0}, "glide set, unreconstructed": {"r²SCAN": 0.002, "HSE06": 0.001, "dielectric-dependent r²SCAN hybrid": 0.001}, "Se core: shuffle set, without the glide set's core column; Zn core: another bonding, which relaxed from the start 'shuffle set, without the glide set's core column'": {"r²SCAN": 0.32, "HSE06": 0.355, "dielectric-dependent r²SCAN hybrid": 0.362}}, "agreement": "No method puts another form more than 0.005 eV/Å below r²SCAN's lowest.", "starts_that_gave_no_form_of_their_own": {"glide set, with its core atoms paired along the line": "It became like the form: glide set, unreconstructed."}}, "Kohn_Sham_levels": {"about": "In eV above the perfect crystal's valence edge, as the potential at the atoms farthest from the cores places it, and at the mesh's k-points. They include the shifts from the array's strain and its fault. Where has_gap is false, bands overlap or are partly filled. bands has up to four filled and four empty ones that reach into the gap (in a magnetic cell each is one spin's), each as its lowest and highest level, its filling, and at its end nearest mid-gap its shares within 2.3 bonds of the Zn core and the Se core (where an even spread gives 0.12).", "r²SCAN": {"crystal's_gap": 1.88, "highest_filled_level": 0.57, "lowest_empty_level": 1.77, "has_gap": true}, "HSE06": {"crystal's_gap": 2.42, "highest_filled_level": 0.62, "lowest_empty_level": 2.31, "has_gap": true, "bands": [[-0.01, 0.14, 1.0, 0.02, 0.47], [0.0, 0.22, 1.0, 0.01, 0.67], [0.1, 0.47, 1.0, 0.0, 0.92], [0.4, 0.62, 1.0, 0.0, 0.89], [2.31, 3.55, 0.0, 0.05]]}, "dielectric-dependent r²SCAN hybrid": {"crystal's_gap": 2.83, "highest_filled_level": 0.63, "lowest_empty_level": 2.69, "has_gap": true}}, "structure_in_r²SCAN": {"about": "z is along the line, and y normal to {111}. The atoms nearest to a core are given as element, x, y and z in Å from its middle, and Löwdin charge in e (less the cell's mean). Atoms count as bonded within 1.2 times the crystal's bond, and like ones that share no unlike neighbour within 1.22 times their covalent radii's sum and 1.4 bonds (1.5 if both lack a neighbour). A core is named after the element of most of its oddly bonded atoms.", "cell_ang": [[21.49, -19.65, 0.95], [20.27, 19.65, -1.13], [0.0, 0.0, 8.01]], "Zn core": {"period_ang": 4.01, "in_8.01_ang_of_line": {"rings_of_3_4_5_or_7_atoms": {}, "atoms_without_their_four_usual_neighbours": {"Zn bonded to 3 Se": 2}}, "shortest_and_longest_bonds_ang": {"Zn–Se": [2.36, 2.52]}, "least_and_greatest_bond_angle_deg": [94, 125], "least_and_greatest_Voronoi_volume_percent_over_the_crystal's": [-2.3, 14.5], "atoms": ["Zn 0.01 0.15 1.58 1.11", "Zn 0.01 0.15 5.59 1.11", "Se -2.02 -0.93 6.12 -1.15", "Se -2.02 -0.93 2.12 -1.15", "Se 2.04 -0.94 5.04 -1.15", "Se 2.04 -0.94 1.03 -1.15", "Se 0.02 2.51 1.63 -1.16", "Se 0.02 2.51 5.64 -1.16", "Zn -3.24 -0.05 4.10 1.15", "Zn -3.24 -0.05 0.09 1.15", "Zn 3.26 -0.06 3.06 1.15", "Zn 3.26 -0.06 7.07 1.15", "Zn -1.18 3.31 7.66 1.16", "Zn -1.18 3.31 3.65 1.16", "Zn -1.77 -3.42 6.38 1.15", "Zn -1.77 -3.42 2.37 1.15", "Zn 1.82 -3.44 4.76 1.15", "Zn 1.82 -3.44 0.75 1.15", "Zn 2.35 3.28 1.38 1.16", "Zn 2.35 3.28 5.39 1.16", "Se -3.40 2.37 3.85 -1.16", "Se -3.40 2.37 7.86 -1.16", "Se 3.42 2.37 3.36 -1.16", "Se 3.42 2.37 7.37 -1.16", "Se -0.53 -4.15 4.42 -1.15", "Se -0.53 -4.15 0.41 -1.15"]}, "Se core": {"period_ang": 8.01, "in_8.01_ang_of_line": {"rings_of_3_4_5_or_7_atoms": {"4": 1}, "atoms_without_their_four_usual_neighbours": {"Se bonded to 3 Zn": 2}}, "shortest_and_longest_bonds_ang": {"Zn–Se": [2.36, 2.58]}, "least_and_greatest_bond_angle_deg": [85, 134], "least_and_greatest_Voronoi_volume_percent_over_the_crystal's": [-2.4, 8.7], "atoms": ["Zn 0.23 0.38 5.77 1.14", "Zn -0.65 0.38 1.05 1.14", "Se 1.40 -0.36 7.94 -1.16", "Se 1.40 -0.40 3.86 -1.11", "Se -1.82 -0.36 2.98 -1.12", "Se -1.83 -0.33 6.91 -1.16", "Se -0.23 2.87 1.37 -1.15", "Se -0.15 2.87 5.44 -1.15", "Zn 1.52 -2.74 4.33 1.15", "Zn 1.50 -2.76 0.29 1.16", "Zn -1.91 -2.72 2.63 1.15", "Zn -1.88 -2.75 6.65 1.16", "Zn 3.60 0.43 3.98 1.15", "Zn 3.65 0.49 7.98 1.16", "Se -0.78 -3.62 4.61 -1.16", "Se -0.77 -3.63 0.61 -1.16", "Zn -1.38 3.61 3.38 1.15", "Zn -1.37 3.73 7.37 1.15", "Zn -4.03 0.47 2.86 1.15", "Zn -4.07 0.55 6.87 1.16", "Zn 2.13 3.64 1.59 1.15", "Zn 2.16 3.71 5.59 1.15", "Se 3.39 2.90 3.63 -1.15", "Se 2.66 -3.61 2.29 -1.16", "Se 3.40 2.93 7.64 -1.15", "Se 2.67 -3.63 6.30 -1.15"]}}, "run_times": ["r²SCAN relaxations of a clean dipole's atoms and cell, in the DFT code, 3 runs (284 to 288 atoms): 743 to 1,057 s each on 16 vCPUs (AMD EPYC).", "r²SCAN single point of a clean dipole, with a search for lower electronic states, in the DFT code (288 atoms): 23 s on one H100.", "HSE06 single point of a clean dipole, with a search for lower electronic states, in the DFT code (288 atoms): 38 s on one H200.", "dielectric-dependent r²SCAN hybrid single point of a clean dipole, with a search for lower electronic states, in the DFT code (288 atoms): 55 s on one H100.", "r²SCAN relaxations of the stacking fault alone, in the DFT code (12 atoms): 72 s on 8 vCPUs (AMD EPYC).", "a search for other forms of the cores, with the learned potential PET-MAD, 2 runs (284 to 288 atoms): 508 to 606 s each on 16 vCPUs (AMD EPYC).", "r²SCAN single point of the perfect supercell, with a search for lower electronic states, in the DFT code (288 atoms): 22 s on one H200.", "HSE06 single point of the perfect supercell, with a search for lower electronic states, in the DFT code (288 atoms): 31 s on one H100.", "dielectric-dependent r²SCAN hybrid single point of the perfect supercell, with a search for lower electronic states, in the DFT code (288 atoms): 44 s on one H200."]}